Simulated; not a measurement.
{"property": "nucleation of a metal on a surface: a small cluster", "metal": "Co", "atoms": 3, "substrate": "bare bixbyite In₂O₃(111)", "series": ["Co clusters on bare bixbyite In₂O₃(111), by the number of atoms", "Clusters of 3 atoms on bare bixbyite In₂O₃(111), by the metal", "Clusters of 3 Co atoms, by the substrate"], "slab": "The slab was cut from the bulk crystal, with 3 trilayers, of which the lowest is held. Its back is bare and relaxed. Its cell has 120 atoms. A metal can give electrons to this oxide's low empty band. Its energies would then depend more on the cell, the k-mesh and any self-trapping, which weren't tested here.", "method": "Plane-wave PAW DFT, with a dipole correction, a 2×2 k-mesh and 0.03 eV of Gaussian smearing, from which the energies are extrapolated to none. r²SCAN+rVV10 (cutoff 570 eV) chose the structures. PBEsol (510 eV) and rev-vdW-DF2 (510 eV) relaxed those again wherever they give a value, with no wider search. All are on r²SCAN+rVV10's lattice. In the DFT code each final energy had a search for lower electronic states with collinear spins, which doesn't try every magnetic order. There is no spin–orbit, zero-point or thermal term, and no vibrations were calculated. The free atom is in each method's lowest state, which needn't be the real atom's.", "search": "The learned potentials PET-MAD-S v1.6.0 and PET-OMat-S v1.0.0 (with D3) and a third one relaxed 594 random, grown and altered starts, some of them as deep as the lone adatom, and any that split or came within 4.3 Å of its periodic image was dropped. r²SCAN+rVV10 at 450 eV on a 1×1 k-mesh shifted off Γ began to relax 14 of their low structures, and went on with 4, of which 2 had the full settings. A potential also chose some of the relaxations' steps, but every structure here ends on DFT's own forces (at most 0.06 eV/Å, or 0.08 in the other relaxed methods). The lone adatom was relaxed from a structure that another search had found.", "definitions": "On the learned potentials most of this metal's clusters break bonds of this surface, so flat and heaped ones aren't compared. The energies are of the lowest structure that was met by relaxing clusters onto the surface, and include any reaction, so the binding against free atoms is only a lower bound. A positive binding is a gain.", "known_errors": "This method missed our own marks against measurements. In r²SCAN+rVV10, dimers' binding on metals had a median error of 47% (0.09 eV; always guessing the measured median gives 34%), too strong in 6 of 14, with the right sign in 10 of 11 changes over 0.1 eV. Lone atoms' binding, nearly all on metals, had a median error of 26% (0.53 eV; always guessing the measured median gives 15%), too strong in 21 of 26, with the right sign in 48 of 62 changes over 0.1 eV. Whether the flat cluster of six is the lower gave the observed wetting in 50 of 59 pairs, and wrongly said 'wets' in 9 and 'does not wet' in 0, while guessing that metals alone are wetted gets 50. No nitride, silica or passivated face was among these. A search of twice the effort from another seed, on 5 random pairs of this sort, ended over 0.1 eV lower for 3 of 10 structures and as much higher for 1 (by at most 0.6 eV, or 4% of that one's binding against free atoms).", "doubts": ["Some of these results are doubtful; see the notes after them."], "energies_eV": {"binding per atom, against lone adatoms": {"r²SCAN+rVV10": 0.0, "rev-vdW-DF2": 0.05}, "energy per atom over the bulk metal": {"r²SCAN+rVV10": 0.89, "rev-vdW-DF2": 1.05}, "binding per atom, against free atoms": {"r²SCAN+rVV10": 4.0, "rev-vdW-DF2": 4.12}}, "agreement_on_the_sign": {"binding per atom, against lone adatoms": "too close to tell, as a value is within 0.04 eV of zero"}, "structures_in_r²SCAN+rVV10": {"surface_cell_ang": [[14.32, 0.0], [-7.16, 12.4]], "lowest": {"shape": "a line", "distances_between_neighbours_ang": [2.31, 2.56], "each_atom's_nearest_in_the_slab_ang": ["O 1.92, O 1.98, O 2.02, O 2.07", "O 1.80, O 1.90", "O 1.98, O 2.01, O 2.01"], "heights_over_the_clean_slab's_highest_atom_but_H_ang": [-1.37, -1.16, -1.29], "slab_bonds_parted": {"In–In": 8, "In–O": 8}, "largest_move_of_a_slab_atom_but_H_ang": 6.04, "bader_charge_e": 3.14, "atoms'_Hirshfeld_moments_muB": [2.6, 2.1, 2.4], "moment_of_the_cell_muB": 8.0, "work_function_eV": 4.03, "binding_within_the_cluster_lifted_off_and_frozen_eV": 3.66, "binding_of_that_frozen_cluster_to_the_slab_eV": 8.34, "distance_to_its_periodic_image_ang": 9.7, "atoms_from_its_middle_ang": ["Co -2.39 0.12 -0.10", "Co 0.10 -0.43 0.11", "Co 2.29 0.31 -0.01"], "nearest_slab_atoms_ang": ["O -0.76 1.12 0.42", "O 1.38 -1.77 -0.33", "O -3.74 -1.02 0.66", "O 2.00 0.43 -1.97", "O 2.09 2.15 0.77", "O 3.75 -0.69 0.92", "O -2.11 0.24 -2.09", "O -3.85 1.58 -0.15", "O -1.39 -2.02 -0.53", "In -0.03 -3.36 0.37", "In -0.08 0.86 -2.58", "In 3.40 1.41 2.59", "In -5.42 0.07 0.17", "In -3.85 1.41 -2.53", "In 1.99 -1.74 -2.49", "In -3.35 -2.99 0.09", "In -1.80 -1.87 -2.67", "In 3.36 -2.79 0.46", "In 5.60 0.23 0.38", "In 3.78 1.09 -2.94", "In 0.23 2.99 0.04"]}}, "lone_adatom": {"binding_against_the_free_atom_eV": {"r²SCAN+rVV10": 4.0, "PBEsol": 4.22, "rev-vdW-DF2": 4.08}, "in_r²SCAN+rVV10": {"each_atom's_nearest_in_the_slab_ang": ["O 1.99, O 2.07, O 2.09, O 2.17, O 2.19"], "heights_over_the_clean_slab's_highest_atom_but_H_ang": [-1.39], "slab_bonds_parted": {"In–In": 4, "In–O": 5}, "largest_move_of_a_slab_atom_but_H_ang": 6.06, "bader_charge_e": 1.34, "atoms'_Hirshfeld_moments_muB": [2.7], "moment_of_the_cell_muB": 3.0, "highest_filled_and_lowest_empty_level_on_the_mesh_from_the_vacuum_eV": [-4.87, -4.73]}}, "free_atom's_unpaired_electrons": {"r²SCAN+rVV10": 3.0, "PBEsol": 3.0, "rev-vdW-DF2": 3.0, "HSE06+D3(BJ)": 3.0}, "bulk_metal_cohesive_energy_eV": {"r²SCAN+rVV10": 4.89, "PBEsol": 5.82, "rev-vdW-DF2": 5.17}, "fcc_Co_over_the_hcp_that_is_the_reference_eV": {"r²SCAN+rVV10": -0.04, "PBEsol": 0.02, "rev-vdW-DF2": 0.02}, "clean_slab_in_r²SCAN+rVV10": {"band_edges_from_the_vacuum_on_a_3x3_mesh_through_Gamma_eV": [-6.5, -5.1]}, "other_runs": "Those of the lone adatom, the clean slab and the other references are in this pair's record of two atoms, and each smaller cluster's in its own.", "notes_on_the_results": {"doubts": ["Under the lone adatom, a slab atom over 4.5 Å away moved by 6.1 Å, so its energy may include a change of the surface itself.", "The lone adatom lies 1.4 Å below the slab's highest atom but H, and so in the surface or a hollow of it.", "An atom of the lowest cluster of 2 lies 1.3 Å below the slab's highest atom but H, and so in the surface or a hollow of it.", "Under the lowest cluster, a slab atom over 4.5 Å away moved by 6.0 Å, so its energy may include a change of the surface itself.", "An atom of the lowest cluster lies 1.4 Å below the slab's highest atom but H, and so in the surface or a hollow of it.", "The cluster that the energies use lies wholly beneath the slab's top layer, so they say nothing of how the metal binds to this surface or wets it.", "No energy in PBEsol is given that would use r²SCAN+rVV10's lowest cluster of 3. ", "On the learned potentials, bonds of the slab parted under 53% of the clusters of four that were let down on it. Such structures are many, so a lower one may well have been missed, for the lone adatom too.", "The program questioned the state or energy of the lowest cluster of 2 in HSE06+D3(BJ) (dispersion_reference_change)."]}, "run_times": ["relaxations with a learned potential, and not DFT, 2 runs (123 atoms): 4 to 17 s each on one shared H100.", "search for a cluster's structures on the learned potential PET-MAD-S v1.6.0 (123 atoms): 954 s on 8 vCPUs (Intel Xeon).", "search for a cluster's structures on the learned potential PET-OMat-S v1.0.0 (123 atoms): 759 s on 8 vCPUs (Intel Xeon).", "r²SCAN+rVV10 points of a first look at a cluster, in the DFT code, 5 runs (123 atoms): 311 to 1,309 s each on 8 vCPUs (AMD EPYC, Intel Xeon).", "r²SCAN+rVV10 points of a first look at a cluster (first steps chosen on PET-MAD-S v1.6.0, corrected to them), in the DFT code, 2 runs (123 atoms): 520 to 645 s each on 8 vCPUs (AMD EPYC 9755, Intel Xeon).", "r²SCAN+rVV10 points of a first look at a cluster (first steps chosen on PET-OMat-S v1.0.0, corrected to them), in the DFT code (123 atoms): 485 s on 8 vCPUs (AMD EPYC).", "r²SCAN+rVV10 points that relax a cluster (first steps chosen on PET-MAD-S v1.6.0, corrected to them), in the DFT code, 2 runs (123 atoms): 840 to 1,746 s each on 8 vCPUs (AMD EPYC 9755, Intel Xeon).", "r²SCAN+rVV10 points that relax a cluster, with the search for lower states (first steps chosen on PET-MAD-S v1.6.0, corrected to them), in the DFT code (123 atoms): 8,374 s on 16 vCPUs (AMD EPYC 9755).", "search for a cluster's structures at the lone adatom's depth, on the learned potential PET-MAD-S v1.6.0, 2 runs (123 atoms): 407 to 569 s each on 16 vCPUs (Intel Xeon).", "search for a cluster's structures at the lone adatom's depth, on the learned potential PET-OMat-S v1.0.0, 2 runs (123 atoms): 300 to 304 s each on 16 vCPUs (Intel Xeon).", "r²SCAN+rVV10 points of a first look at a cluster (first steps chosen on PET-MAD-S v1.6.0, corrected to them), in the DFT code, 4 runs (123 atoms): 26 to 43 s each on one H100.", "r²SCAN+rVV10 points of a first look at a cluster (first steps chosen on PET-OMat-S v1.0.0, corrected to them), in the DFT code, 2 runs (123 atoms): 23 to 34 s each on one H100.", "r²SCAN+rVV10 points that relax a cluster (first steps chosen on PET-OMat-S v1.0.0, corrected to them), in the DFT code, 2 runs (123 atoms): 30 to 32 s each on one H100.", "r²SCAN+rVV10 points that relax a cluster, with the search for lower states (first steps chosen on PET-OMat-S v1.0.0, corrected to them), in the DFT code (123 atoms): 103 s on one H100.", "PBEsol points that relax a cluster, with the search for lower states (first steps chosen on PET-OMat-S v1.0.0, corrected to them), in the DFT code (123 atoms): 62 s on one H100.", "rev-vdW-DF2 points that relax a cluster, with the search for lower states (first steps chosen on PET-OMat-S v1.0.0, corrected to them), in the DFT code (123 atoms): 63 s on one H100.", "r²SCAN+rVV10 single points of a cluster lifted off its slab, with the search for lower states, in the DFT code (3 atoms): 34 s on one H100."]}